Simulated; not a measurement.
{"property": "segregation of a dopant, solute or vacancy to a planar fault", "host": "RuAl", "host_structure": "B2", "fault": "antiphase boundary on (1 1 0), with a shift of 1/2[1 -1 1]", "guest": "Mo on a site of Ru", "series": ["Guests on sites of Ru at the antiphase boundary on (1 1 0), with a shift of 1/2[1 -1 1] in B2 RuAl"], "definition": "A segregation energy is that of the cell with the guest at a site, less that with it at the reference, 11.6 Å from the fault's middle. A negative one means that the fault binds the guest. As the clean fault relaxed, its two sides moved 0.6 Å sideways from the ideal structure's.", "method": "r²SCAN, with plane waves and PAW, in a fixed periodic cell of 132 sites, in which the faults lie 23 Å apart and the guest 8.4 Å from its images. The learned potential PET-MAD, which knows no charge, relaxed 15 starts, with the guest or its neighbours pushed off each site. r²SCAN relaxed every atom, from each ideal site, keeping each start's symmetry. The plane waves faded out smoothly about a cutoff of 450 eV, with Gaussian smearing of 0.2 eV, and energies are taken to zero width. It was relaxed on 3×3×1 k-points, and its energy is on 9×8×2. The DFT code's search for lower electronic states ran on each final structure, on the coarser mesh, and included magnetic ones. PBEsol and RPBE repeated the main sites as single points on r²SCAN's structures, at 360 and 360 eV. The structures were scaled by 0.998 for PBEsol and 1.013 for RPBE, which brings the pure host to that functional's own volume. There is no spin–orbit coupling, and no vibration or temperature. Neighbours are listed out to 3.15 Å, or to 1.22 times the nearest one's distance if that is more. As the guest left the centre of a far site, it was also pushed that way at each site where it had stayed at the centre, and relaxed again.", "known_errors": "These segregation energies haven't been checked against measurements. Wider or longer cells, or denser k-meshes, moved the energies of ten substitutional solutes in nonmagnetic elemental metals by 0.005 eV (5%) on average, and at most by 0.02. Larger cells weren't tried in compounds. A search with three times the starts and no symmetry changed one of 13 cases drawn at random, none of them an interstitial, by over 0.01 eV. That was Ni in TiN, by 0.06, which can leave its site in several directions. A metal's expansion is an estimate, corrected by the finer mesh's stress and a guessed stiffness, and can differ by 0.05 Å from its relaxed structure's.", "doubts": ["Some of these results are doubtful; see the notes after them."], "segregation_energy_on_the_site_nearest_the_fault's_middle_eV": {"r2SCAN": -0.303, "PBEsol": -0.414, "RPBE": -0.357}, "agreement": "The methods agree on the sign. They span 0.111, or 31% of their mean size.", "sites": [{"height_ang": -0.97, "segregation_energy_eV": {"r2SCAN": -0.303, "PBEsol": -0.414, "RPBE": -0.357}, "r2SCAN": {"without_the_guest": {"neighbours_ang": "2 Al at 2.578, 2 Al at 2.598, 2 Ru at 2.627, 2 Al at 2.670, 1 Al at 2.761, 2 Ru at 2.983, 1 Ru at 3.026, 1 Ru at 3.058"}, "neighbours_ang": "2 Ru at 2.566, 2 Al at 2.657, 2 Al at 2.703, 2 Al at 2.758, 1 Al at 2.813, 1 Ru at 2.894, 1 Ru at 2.963, 1 Ru at 2.978, 1 Ru at 3.119", "move_off_the_site_ang": 0.09, "segregation_on_the_coarser_mesh_eV": -0.267}}, {"height_ang": -3.16, "segregation_energy_eV": {"r2SCAN": 0.251, "PBEsol": 0.213, "RPBE": 0.205}, "r2SCAN": {"without_the_guest": {"neighbours_ang": "2 Al at 2.525, 4 Al at 2.583, 2 Al at 2.588, 3 Ru at 2.983, 1 Ru at 2.998, 1 Ru at 3.026, 1 Ru at 3.058"}, "neighbours_ang": "1 Ru at 2.522, 1 Ru at 2.571, 1 Al at 2.620, 1 Al at 2.630, 1 Al at 2.720, 1 Al at 2.731, 1 Al at 2.739, 1 Al at 2.750, 2 Al at 2.800, 1 Ru at 2.902, 1 Ru at 2.947", "move_off_the_site_ang": 0.3, "segregation_on_the_coarser_mesh_eV": 0.254}}, {"height_ang": -5.28, "segregation_energy_eV": {"r2SCAN": -0.021}, "r2SCAN": {"without_the_guest": {"neighbours_ang": "2 Al at 2.574, 4 Al at 2.580, 2 Al at 2.585, 3 Ru at 2.982, 2 Ru at 2.986, 1 Ru at 2.998"}, "neighbours_ang": "1 Ru at 2.583, 1 Ru at 2.620, 1 Al at 2.644, 1 Al at 2.655, 1 Al at 2.727, 2 Al at 2.738, 1 Al at 2.748, 1 Al at 2.815, 1 Al at 2.823, 1 Ru at 2.860, 1 Ru at 2.914, 1 Ru at 3.098, 1 Ru at 3.111", "move_off_the_site_ang": 0.24, "segregation_on_the_coarser_mesh_eV": -0.008}}, {"height_ang": -9.5, "segregation_energy_eV": {"r2SCAN": -0.031}, "r2SCAN": {"without_the_guest": {"neighbours_ang": "8 Al at 2.584, 5 Ru at 2.982, 1 Ru at 2.985"}, "neighbours_ang": "1 Ru at 2.595, 1 Ru at 2.624, 1 Al at 2.645, 1 Al at 2.661, 1 Al at 2.734, 1 Al at 2.741, 2 Al at 2.750, 1 Al at 2.802, 1 Al at 2.813, 1 Ru at 2.836, 1 Ru at 2.916, 1 Ru at 3.087, 1 Ru at 3.101", "move_off_the_site_ang": 0.23, "segregation_on_the_coarser_mesh_eV": -0.029}}, {"height_ang": -11.61, "role": "the reference", "stands_at_eV": 0.0, "r2SCAN": {"without_the_guest": {"neighbours_ang": "8 Al at 2.583, 6 Ru at 2.983"}, "neighbours_ang": "2 Ru at 2.599, 2 Al at 2.648, 2 Al at 2.740, 2 Al at 2.745, 2 Al at 2.809, 1 Ru at 2.882, 1 Ru at 2.888, 1 Ru at 3.099, 1 Ru at 3.109", "move_off_the_site_ang": 0.24}}], "relaxation_volume_at_the_reference_from_the_cell's_pressure_r2SCAN_ang3": 5.0, "clean_fault_r2SCAN": {"energy_mJ_per_m2": 610, "expansion_along_the_normal_ang": 0.17, "volume_for_each_site_ang3": 13.37}, "perfect_crystal_r2SCAN": {"space_group": "Pm-3m (221)", "unstrained_cell_to_which_the_indices_refer": {"a_ang": 2.983, "b_ang": 2.983, "c_ang": 2.983, "alpha": 90.0, "beta": 90.0, "gamma": 90.0}, "bulk_modulus_at_fixed_shape_and_sites_GPa": 220}, "structures_r2SCAN": {"about": "The atoms are those nearest the guest, in Å from it, with z along the fault's normal.", "cell_ang": [[0.0, 8.438, 0.0], [-8.95, 0.0, 0.0], [-1.492, 0.559, 23.374]], "at_a_height_of_-0.97_ang": ["Mo 0.000 0.000 0.000", "Ru -1.480 0.451 2.045", "Ru 1.481 0.453 2.047", "Al -1.576 2.133 -0.148", "Al 1.585 2.128 -0.149", "Al -1.515 -2.227 -0.205", "Al 1.526 -2.224 -0.203", "Al -1.521 -0.120 -2.296", "Al 1.531 -0.120 -2.293", "Al 0.000 -1.701 2.240", "Ru 0.003 1.967 -2.123", "Ru -2.961 -0.094 -0.075", "Ru 2.976 -0.094 -0.072", "Ru 0.004 -2.205 -2.206", "Al -0.001 2.550 2.214", "Al 2.981 -1.662 2.214", "Al -2.985 -1.661 2.214", "Ru 0.006 4.144 -0.039", "Ru -2.981 2.007 -2.233", "Ru 2.988 2.009 -2.233", "Al 0.000 0.471 4.268", "Ru 0.006 -0.098 -4.345", "Ru -2.985 -2.223 -2.247", "Ru 2.993 -2.224 -2.246", "Al 2.997 2.558 2.236", "Al -2.999 2.558 2.237", "Ru 1.493 -3.774 2.068", "Ru -1.496 -3.774 2.070"], "at_the_reference": ["Mo 0.000 0.000 0.000", "Ru 0.001 1.720 1.946", "Ru -0.006 1.727 -1.943", "Al 1.665 2.058 0.001", "Al -1.669 2.057 0.001", "Al 1.578 -0.278 -2.222", "Al -1.582 -0.284 2.222", "Al -1.585 -0.280 -2.222", "Al 1.581 -0.284 2.226", "Al 1.500 -2.376 0.002", "Al -1.504 -2.374 0.002", "Ru 2.874 -0.213 0.003", "Ru -2.881 -0.213 0.000", "Ru -0.004 -2.305 -2.072", "Ru 0.001 -2.312 2.078", "Ru -0.003 3.980 0.002", "Ru 2.983 1.874 -2.128", "Ru -2.986 1.868 2.130", "Ru 2.985 1.868 2.131", "Ru -2.991 1.874 -2.128", "Ru -0.005 -0.236 -4.221", "Ru 0.000 -0.236 4.224", "Ru 2.989 -2.358 -2.112", "Ru -3.000 -2.356 -2.112", "Ru -2.995 -2.363 2.115", "Ru 2.996 -2.363 2.115", "Al 1.483 3.983 -2.102", "Al -1.488 3.980 2.106", "Al 1.487 3.980 2.105", "Al -1.492 3.984 -2.101"]}, "notes_on_the_results": {"doubts": ["The two farthest sites differ by 0.031 eV, or 10% of the largest energy near the fault, so the reference is that uncertain."]}, "run_times": ["r²SCAN relaxation of the perfect crystal, in the DFT code (2 atoms): 15 s on 8 vCPUs (AMD EPYC).", "a search of a boundary's structures on the learned potential PET-MAD (22 atoms): 35 s on 16 vCPUs (Intel Xeon).", "r²SCAN relaxation of a fault, with single points of it and of the perfect crystal, in the DFT code (22 atoms): 581 s on 16 vCPUs (AMD EPYC).", "a search of a guest's sites and forms on the learned potential PET-MAD (132 atoms): 57 s on 16 vCPUs (AMD EPYC).", "r²SCAN runs of the wide cell without a guest, in the DFT code, 2 runs (132 atoms): 326 to 456 s each on 16 vCPUs (AMD EPYC).", "r²SCAN relaxation and single point of a guest at one site, in the DFT code, 6 runs (132 atoms): 1,093 to 2,525 s each on 16 vCPUs (AMD EPYC, Intel Xeon).", "PBEsol search for the perfect crystal's volume, in the DFT code (2 atoms): 6 s on 8 vCPUs (AMD EPYC).", "PBEsol single points on r²SCAN's structures, in the DFT code, 3 runs (132 atoms): 471 to 631 s each on 16 vCPUs (AMD EPYC, Intel Xeon 6975P-C).", "RPBE search for the perfect crystal's volume, in the DFT code (2 atoms): 9 s on 8 vCPUs (AMD EPYC).", "RPBE single points on r²SCAN's structures, in the DFT code, 3 runs (132 atoms): 523 to 586 s each on 16 vCPUs (AMD EPYC, Intel Xeon 6975P-C)."]}